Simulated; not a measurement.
{"property": "binding of a point defect to a dislocation", "host": "Ta", "host_structure": "bcc", "dislocation": "⟨100⟩ edge dislocation", "burgers_vector": "⟨100⟩, 3.28 Å long", "line": "⟨011⟩", "glide_plane": "{011}", "defect": "Rh in place of Ta", "series": ["Substitutes for Ta, and its vacancy, at the ⟨100⟩ edge dislocation in Ta, by defect", "Rh in place of Ta at the dislocations of Ta, by dislocation", "Substitutional Rh at the ⟨100⟩ edge dislocation in bcc elements, by host"], "definition": "The defect's energy in the perfect crystal less that at its best place found at the core, each over the same cell without it, so that a positive value means attraction. The defect is defined by the atoms added and removed, and may take any shape.", "cell": "A periodic cell of 408 atoms, 9.3 Å long along the line, has two straight dislocations of opposite sign. Each lies 19 Å from the nearest other, and the cell was strained to cancel its mean normal stresses across the line, which leaves shear stresses of up to 0.1 GPa. One dislocation takes the defect.", "method": "Plane-wave PAW DFT in our DFT code, at 0 K, with no vibrations or spin–orbit coupling. Every run has a cutoff of 330 eV (the middle of its fade, and below the program's default for many elements), with our DFT code's larger frozen core for Ta, and Gaussian smearing of 0.25 eV. PBEsol relaxed the structures, at its own lattice. The values in r²SCAN and RPBE are single points on those, scaled to each one's own volume. Each supercell's energy follows our DFT code's search for lower electronic states, magnetic ones included. The reference is a perfect supercell of 252 atoms with the same length along the line. Forces are under 0.02 eV/Å, with the atoms over 11 Å across the line from the defect held, on a 1×1×2 k-mesh that is shifted by a quarter step. Half-shifted meshes of 2×2×7 and 3×3×7 in the two cells, run from the same moments with no new search, change PBEsol's binding by +0.00 eV, which is added to each method's value. They also decide between places within 0.08 eV.", "search": "At the core the learned potential PET-MAD made 47 relaxations, from unlike sites and from random leaps. DFT relaxed 4 structures: the lowest of those and some sites picked for their strain or bonding. The perfect crystal was searched likewise, with 1 in DFT.", "known_errors": "This kind of calculation narrowly missed its check against measurements. r²SCAN gave 9 of 13 bindings within a factor of 1.5 (median error 18%), while H in Al, N in Fe, O in Ta and Ag in Al were 36 to 70% too weak. Differences between like cases had 13 of 16 signs right, but a median error of 53%, where 50% was allowed. That covers only the hosts Al, Fe, Ni, Cu, Ag, Ta and W. In a test with embedded-atom potentials, this cell bound a vacancy 25% more strongly in W and 1% more strongly in Fe than a cell over twice as wide. In 5 DFT repeats, a line at least half as long again changed the binding by 0.015 eV (3%) on average. In 11 random cases, a search twice as wide and from another seed changed none by over 0.03 eV (3%). On nine bindings in Al, Cu, Mo and W, eight of them in smaller cells, r²SCAN in VASP differed by 0.012 eV (2%) on average, and by at most 0.035 eV (9%). On 27 in Al, Nb and Ta it differed by 0.029 eV (4%) on average, and most for Fe, whose moments differed too: by 0.12 eV (14%) in Ta, and by 0.23 eV in Nb, where our DFT code found no binding. In 58 tests of r²SCAN, PBEsol and RPBE on small cells, these settings gave forces within 0.5% of those at 600 eV with the default cores.", "binding_energy_eV": {"PBEsol": 0.83, "r²SCAN": 0.89, "RPBE": 0.84}, "agreement": "All find attraction. They span 0.06 eV, or 7% of their mean size.", "by_place": {"about": "PBEsol's binding at each unlike place that it relaxed, on the relaxations' mesh, plus the finer meshes' change of the best place's binding. So the other rows can be 0.1 eV off.", "columns": ["x from the core's middle (Å)", "y", "the clean site's volume (% over the crystal's)", "nearest atoms", "binding (eV)"], "rows": [[0.4, -1.2, -9.6, "11 Ta at 2.59–3.14 Å", 0.83], [-1.1, -1.2, -3.0, "11 Ta at 2.58–3.18 Å", 0.76], [-13.6, -0.2, 0.0, "14 Ta at 2.80–3.30 Å", -0.03, "between the dislocations"], [1.2, 1.6, 23.6, "8 Ta at 2.56–3.18 Å", -0.59]]}, "structures_in_PBEsol": {"about": "Of the main states. Atoms are given in Å from the guest, with z along the line, and at the core y normal to {011}. The crystal's nearest neighbours are 2.84 Å apart. A Löwdin charge depends on its basis, and suits only a comparison of the two places.", "clean_core": {"atoms_unlike_the_crystal's_by_common_neighbour_analysis_in_4.64_ang_of_line": {"other": 10}}, "at_the_core": {"ang_from_the_core's_middle": 1.3, "side": "the extra half-plane's (compressed)", "clean_site's_Voronoi_volume_percent_over_the_crystal's": -9.6, "nearest_atoms": "11 Ta at 2.59–3.14 Å", "ang_off_its_site": 0.09, "host_atoms_that_moved_over_0.3_bonds": 0, "Lowdin_charge_e": 0.24, "moment_added_to_the_cell_muB": 0.0, "atoms": ["Rh 0.00 0.00 0.00", "Ta -1.56 -2.07 0.00", "Ta 1.59 -2.05 0.00", "Ta -1.36 0.31 2.25", "Ta -1.36 0.31 -2.25", "Ta 0.43 2.62 -0.01", "Ta 1.39 0.41 2.26", "Ta 1.39 0.41 -2.26", "Ta -2.83 0.59 0.00", "Ta 2.89 0.55 0.00", "Ta 0.03 -2.11 2.32", "Ta 0.02 -2.11 -2.33"]}, "in_the_perfect_crystal": {"nearest_atoms": "14 Ta at 2.81–3.30 Å", "ang_off_its_site": 0.0, "host_atoms_that_moved_over_0.3_bonds": 0, "Lowdin_charge_e": 0.25, "moment_added_to_the_cell_muB": 0.0, "atoms": ["Rh 0.00 0.00 0.00", "Ta 1.62 2.29 0.00", "Ta -1.62 -2.29 0.00", "Ta -1.62 2.29 0.00", "Ta 1.62 -2.29 0.00", "Ta 1.62 0.00 2.30", "Ta -1.62 0.00 -2.30", "Ta 1.62 0.00 -2.30", "Ta -1.62 0.00 2.30", "Ta -3.29 0.00 0.00", "Ta 0.00 -2.33 -2.33", "Ta 0.00 2.33 2.33", "Ta 3.29 0.00 0.00", "Ta 0.00 2.33 -2.33", "Ta 0.00 -2.33 2.33"]}}, "run_times": ["PBEsol relaxation of the host alone in the dipole's cell, with a search for lower electronic states, in our DFT code (408 atoms): 94 s on one H100.", "a search of a defect's sites and shapes, with the learned potential PET-MAD, 2 runs (252 to 408 atoms): 62 to 127 s each on 16 vCPUs (Intel Xeon).", "PBEsol relaxation of the defect in the dipole's cell, with a search for lower electronic states, in our DFT code, 4 runs (408 atoms): 88 to 102 s each on one H100.", "PBEsol single point of the host alone in the dipole's cell, on a finer mesh, in our DFT code (408 atoms): 31 s on one H100.", "PBEsol single point of the defect in the dipole's cell, on a finer mesh, in our DFT code, 2 runs (408 atoms): 32 to 41 s each on one H100.", "r²SCAN single point of the defect in the dipole's cell, with a search for lower electronic states, in our DFT code (408 atoms): 138 s on one H100.", "r²SCAN single point of the host alone in the dipole's cell, with a search for lower electronic states, in our DFT code (408 atoms): 131 s on one H100.", "RPBE single point of the defect in the dipole's cell, with a search for lower electronic states, in our DFT code (408 atoms): 71 s on one H100.", "RPBE single point of the host alone in the dipole's cell, with a search for lower electronic states, in our DFT code (408 atoms): 87 s on one H100.", "PBEsol relaxation of the host alone in the perfect supercell, with a search for lower electronic states, in our DFT code (252 atoms): 33 s on one H100.", "PBEsol relaxation of the defect in the perfect supercell, with a search for lower electronic states, in our DFT code (252 atoms): 37 s on one H100.", "PBEsol single point of the host alone in the perfect supercell, on a finer mesh, in our DFT code (252 atoms): 27 s on one H100.", "PBEsol single point of the defect in the perfect supercell, on a finer mesh, in our DFT code (252 atoms): 25 s on one H100.", "r²SCAN single point of the defect in the perfect supercell, with a search for lower electronic states, in our DFT code (252 atoms): 65 s on one H100.", "r²SCAN single point of the host alone in the perfect supercell, with a search for lower electronic states, in our DFT code (252 atoms): 57 s on one H100.", "RPBE single point of the defect in the perfect supercell, with a search for lower electronic states, in our DFT code (252 atoms): 34 s on one H100.", "RPBE single point of the host alone in the perfect supercell, with a search for lower electronic states, in our DFT code (252 atoms): 38 s on one H100."]}